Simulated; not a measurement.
{"material": "P6₃/mmc BaAgSb(0001) on P-3m1 BaMg₂Bi₂(0001)", "family": "junctions of semiconductors and insulators", "design": {"substrate": "BaMg2Bi2", "film": "BaAgSb", "fit": 1}, "method": "One abrupt interface between two stoichiometric slabs in vacuum, at 0 K, with the film strained to the substrate. Indices are on the axes of each space group's standard setting. Each crystal was relaxed beforehand in r²SCAN+rVV10 in VASP. The learned potential PET-MAD ranked its faces and endings, and with D3 chose the arrangement, and but for magnetic metals and some other magnets set the film's thinning and inner displacements and each slab's far face, which DFT holds as they are. r²SCAN+rVV10 in our DFT code (PAW, 480 eV, dipole correction) relaxed up to 6 Å on each side of the interface, and the same atoms of each slab alone, for up to three pairs of endings. The values are those of the pair with the highest work of separation less the cost of its two cuts, which is the potential's less what the bare slabs gain in DFT. Band edges are those of the unstrained bulk crystals in HSE06, plus any spin–orbit shift, lined up by the atoms' potentials in each slab's middle, and followed to the interface along any field there. The spin–orbit shifts of BaMg₂Bi₂ and BaAgSb are HSE06's own, on that build. They're how far the whole zone's edges move, against the mean potential, when the coupling is turned on.", "check_against_measurements": {"summary": "The valence offsets were compared with published measurements on 103 pairs, whatever face was measured, and the conduction offsets on 40, many of them derived from measured gaps. They were 0.91 and 0.93 eV off (root mean square). Half of the valence offsets were within 0.38 eV, but 19 missed by over 1 eV, and the worst by 3.9 eV. Sorted afterwards, those with a face that is said to be made neutral by a partly filled plane, or with a warning of a field, did no better than predicting no change, and those with a gap of over 6 eV were about 1.2 eV off. The work and the dipole are unchecked. About a fifth of the library was added after this comparison: most of its magnets, ordered alloys and semimetals, every crystal of over 24 atoms, and those with Pr, Nd or a noble gas.", "properties": {"valence offset": {"bar": "missed, with a mean error in a change of 0.92 eV, against a bar of 0.35 and 1.76 for predicting no change", "least_change_taken_as_resolved": "0.95 eV"}, "conduction offset": {"bar": "missed, with a mean error in a change of 0.70 eV, against a bar of 0.35 and 1.42 for predicting no change", "least_change_taken_as_resolved": "0.95 eV"}}}, "warnings": ["Nothing tests how far the two crystals would react in time, or whether this interface could be grown. Other faces, endings or oxygen contents can give very different values."], "caution": "Some of these results are doubtful; see the notes after them.", "substrate": {"formula": "BaMg2Bi2", "space_group": "P-3m1", "lattice_lengths_A": [4.86, 4.86, 8.248], "face": "(0001)", "cells_in_the_ending": 1, "outer_planes_before_relaxing": "Mg, Bi at 0.9 Å", "on_the_relaxed_bare_face": "each element's outermost atom lies at a depth of 0.0 Å for Mg, 0.6 Å for Bi and 2.9 Å for Ba", "hse06_gap_eV": 0.49, "r2scan_rvv10_gap_without_spin_orbit_coupling_eV": 1.05, "spin_orbit_coupling_included": true, "bare_ionisation_energy_eV": 3.51, "bare_electron_affinity_eV": 3.02}, "film": {"formula": "BaAgSb", "space_group": "P6_3/mmc", "lattice_lengths_A": [4.844, 4.844, 9.208], "face": "(0001)", "cells_in_the_ending": 2, "outer_planes_before_relaxing": "Ba, Ag₂Sb₂ at 2.3 Å", "on_the_relaxed_bare_face": "each element's outermost atom lies at a depth of 0.0 Å for Ba, 1.7 Å for Sb and 1.8 Å for Ag", "note": "The lattice lengths are the unstrained crystal's, and the bare levels the strained film's.", "hse06_gap_eV": 0.32, "r2scan_rvv10_gap_without_spin_orbit_coupling_eV": 0.26, "spin_orbit_coupling_included": true, "bare_ionisation_energy_eV": 1.08, "bare_electron_affinity_eV": 0.75}, "fit": "2 cells of BaAgSb(0001) on 2 of BaMg₂Bi₂(0001), with [2-1-10] along [11-20], in 40.9 Å² and 60 atoms; the film is strained by +0.3% and +0.3% in the plane and −0.2% along its normal", "values": {"valence_offset_eV": 0.03, "conduction_offset_eV": -0.13, "work_of_separation_J_per_m2": 1.05, "shortest_distance_across_A": 2.92, "interface_dipole_eV": -2.4, "alignment": "between types I and II, as the two valence edges are nearly level"}, "standard_errors": {}, "definitions": {"valence_offset_eV": "The film's valence edge less the substrate's.", "conduction_offset_eV": "The film's conduction edge less the substrate's.", "work_of_separation_J_per_m2": "The energy to part the interface into two relaxed slabs, with the film still strained.", "shortest_distance_across_A": "The shortest distance between an atom of the substrate and one of the film.", "interface_dipole_eV": "How far joining raises the film's levels against the substrate's, from where a common vacuum level puts them."}, "search": ["the learned potential PET-MAD, with D3's dispersion, relaxed 32 placings, and has a work of separation of 1.07 J/m² for this one", "BaMg₂Bi₂ ends, before relaxing and in one cell of its face, in Mg, Bi at 0.9 Å", "BaAgSb(0001) is made neutral by a partly filled outer plane, and ends, before relaxing and in 2 cells of its face, in Ba, Ag₂Sb₂ at 2.3 Å"], "other_endings": [], "bonding": "shortest distance across 2.92 Å (Sb–Mg, the film's atom first); contacts within 1.17 times their covalent radii and 0.7 Å of both atoms' shortest: Sb–Mg 4.9 per nm² at 2.92–3.04 Å, Ag–Mg 4.9 per nm² at 3.20 Å, Ba–Bi 7.3 per nm² at 3.36–3.58 Å, Ba–Mg 2.4 per nm² at 3.36 Å", "structure": {"cell_A": [[4.86, 0.0, 0.0], [0.0, 8.419, 0.0], [0.0, 0.0, 60.48]], "symbols": "Mg Bi Ba Bi Mg Mg Bi Ba Bi Mg Mg Bi Ba Bi Mg Mg Bi Ba Bi Mg Mg Bi Ba Bi Mg Mg Bi Ba Bi Mg Ba Ag Sb Ag Sb Ba Ba Ag Sb Ag Sb Ba Ba Ag Sb Ag Sb Ba Ba Ag Sb Ag Sb Ba Ba Ag Sb Ag Sb Ba", "substrate_atoms": 30, "positions_from_the_learned_potential_A": [[2.43, 1.41, 7.3], [4.86, 2.81, 7.85], [0.0, 0.0, 10.15], [2.43, 1.4, 12.35], [4.86, 2.81, 13.28], [2.43, 1.4, 15.3], [4.86, 2.81, 16.23], [0.0, 0.0, 18.42], [2.43, 1.4, 20.6], [4.86, 2.81, 21.53], [2.43, 1.4, 23.55], [4.86, 2.81, 24.48], [0.0, 0.08, 26.72], [2.43, 1.54, 29.06], [0.0, 2.91, 30.01], [4.86, 5.61, 7.3], [2.43, 7.02, 7.85], [2.43, 4.21, 10.15], [4.86, 5.61, 12.35], [2.43, 7.02, 13.28], [4.86, 5.61, 15.3], [2.43, 7.02, 16.23], [2.43, 4.21, 18.42], [4.86, 5.61, 20.6], [2.43, 7.02, 21.53], [4.86, 5.61, 23.55], [2.43, 7.02, 24.48], [2.43, 4.16, 26.67], [4.86, 5.51, 28.82], [2.44, 5.1, 30.48], [2.42, 3.98, 53.18], [4.86, 5.3, 51.12], [2.43, 6.64, 51.18], [2.42, 0.97, 51.36], [4.85, 2.44, 51.4], [2.42, 3.82, 48.95], [4.86, 8.08, 49.01], [2.43, 6.65, 46.67], [4.86, 5.25, 46.67], [4.86, 2.44, 46.67], [2.43, 1.04, 46.67], [2.43, 3.84, 44.38], [4.86, 8.05, 44.38], [4.86, 5.25, 42.08], [2.43, 6.65, 42.08], [2.43, 1.04, 42.08], [4.86, 2.44, 42.08], [2.43, 3.84, 39.78], [4.86, 8.05, 39.78], [2.43, 6.65, 37.49], [4.86, 5.25, 37.49], [4.86, 2.44, 37.49], [2.43, 1.04, 37.49], [2.42, 3.86, 35.16], [4.85, 8.03, 35.2], [0.01, 5.11, 32.42], [2.42, 6.61, 32.97], [2.43, 1.12, 32.85], [4.86, 2.44, 33.03], [4.85, 8.12, 30.94]], "relaxed_positions_A": [[2.43, 1.41, 7.3], [4.86, 2.81, 7.85], [0.0, 0.0, 10.15], [2.43, 1.4, 12.35], [4.86, 2.81, 13.28], [2.43, 1.4, 15.3], [4.86, 2.81, 16.23], [0.0, 0.0, 18.42], [2.43, 1.4, 20.6], [4.86, 2.81, 21.53], [2.43, 1.4, 23.55], [4.86, 2.81, 24.48], [-0.0, 0.06, 26.69], [2.43, 1.52, 29.04], [-0.0, 2.92, 29.99], [4.86, 5.61, 7.3], [2.43, 7.02, 7.85], [2.43, 4.21, 10.15], [4.86, 5.61, 12.35], [2.43, 7.02, 13.28], [4.86, 5.61, 15.3], [2.43, 7.02, 16.23], [2.43, 4.21, 18.42], [4.86, 5.61, 20.6], [2.43, 7.02, 21.53], [4.86, 5.61, 23.55], [2.43, 7.02, 24.48], [2.43, 4.16, 26.64], [4.86, 5.52, 28.8], [2.43, 5.12, 30.46], [2.42, 3.97, 53.18], [4.86, 5.3, 51.12], [2.43, 6.64, 51.17], [2.42, 0.96, 51.35], [4.85, 2.43, 51.4], [2.42, 3.81, 48.95], [4.86, 8.08, 49.0], [2.43, 6.64, 46.67], [4.86, 5.24, 46.67], [4.86, 2.43, 46.67], [2.43, 1.03, 46.67], [2.43, 3.84, 44.37], [4.86, 8.05, 44.37], [4.86, 5.24, 42.08], [2.43, 6.64, 42.08], [2.43, 1.03, 42.08], [4.86, 2.43, 42.08], [2.43, 3.84, 39.78], [4.86, 8.05, 39.78], [2.43, 6.64, 37.48], [4.86, 5.24, 37.48], [4.86, 2.43, 37.48], [2.43, 1.03, 37.48], [2.43, 3.84, 35.17], [4.86, 8.04, 35.22], [-0.0, 5.15, 32.54], [2.43, 6.59, 32.97], [2.43, 1.09, 32.89], [4.86, 2.45, 32.98], [4.86, 8.11, 30.93]], "largest_force_eV_per_A": 0.053}, "notes_on_the_results": {"warnings": ["BaAgSb's bare levels, and so the dipole, are those of its partly filled plane, and may be far from a real surface's. So may the line-up, where the crystals hardly bond.", "The joined cell has rearranged, moving an atom of Mg in BaMg₂Bi₂ by 2.0 Å, and another search could end elsewhere.", "The comparison with measurements had no search of the whole zone, and took every spin–orbit shift from r²SCAN, so it doesn't test how the edges of BaMg₂Bi₂ and BaAgSb are found here."]}, "run_times": ["structure search with the learned potential PET-MAD and D3 (60 atoms): 168 s on 16 vCPUs (AMD EPYC).", "r²SCAN+rVV10 potentials and edges of a bulk crystal in our DFT code, 2 runs (5 to 6 atoms): 4 to 6 s each on 16 vCPUs (AMD EPYC).", "HSE06 band edges of a bulk crystal in our DFT code, 2 runs (5 to 6 atoms): 9 to 11 s each on 16 vCPUs (AMD EPYC).", "r²SCAN+rVV10 relaxation of a slab in our DFT code, 3 runs (30 to 60 atoms): 42 to 160 s each on 16 vCPUs (Intel Xeon).", "r²SCAN+rVV10 single point of a slab in our DFT code, 3 runs (30 to 60 atoms): 61 to 161 s each on 16 vCPUs (Intel Xeon).", "HSE06 band edges of BaMg₂Bi₂, at listed points and over the zone, in our DFT code (5 atoms): 14 s on 16 vCPUs (Intel Xeon).", "HSE06 band edges of BaMg₂Bi₂ over the zone, without and with spin–orbit coupling, each started from r²SCAN, in our DFT code (5 atoms): 392 s on 16 vCPUs (Intel Xeon).", "HSE06 band edges of BaAgSb, at listed points and over the zone, in our DFT code (6 atoms): 20 s on 16 vCPUs (Intel Xeon).", "HSE06 band edges of BaAgSb over the zone, without and with spin–orbit coupling, each started from r²SCAN, in our DFT code (6 atoms): 110 s on 16 vCPUs (Intel Xeon)."]}